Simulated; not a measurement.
{"property": "ideal tensile strength", "host": "BAs", "host_structure": "zinc-blende", "load": "tension along [1 0 0]", "hydrostatic_pressure_GPa": -2, "series": ["The ideal strength of zinc-blende BAs in tension along [1 0 0], by pressure"], "definition": "The crystal is stretched along [1 0 0], which is z, with its atoms and the other five stresses relaxed. The x axis is along [0 1 0]. The pressure, which is negative in tension, is applied first and kept. Strains are from that state, and stresses are beyond it. The ideal strength is the first peak of the true stress against the engineering strain, along a path that keeps the cell's periodicity and the symmetry that the load leaves. It is an upper bound for a crystal with no defects, and real ones usually fail far below it.", "method": "r²SCAN, PBEsol and RPBE each relaxed the crystal and followed its own path, in VASP 6.6.1 (a patched build), in a cell of 2 atoms with 10,648 k-points and Gaussian smearing of 0.1 eV. All values are from plane waves to 600 eV and the PAW datasets B_GW and As_d. Stresses were corrected for the basis's Pulay stress. An optimiser of ours relaxed whatever the load's symmetry leaves free, until what was left should change the stress by about 1% or 0.02 GPa, though a point, even the peak, can be some 6% high where the crystal is about to give way. The highest point was then nudged, within that symmetry, and relaxed again more tightly. A fall of under 2% or 0.03 GPa isn't counted as a peak. The peak is the highest calculated point, so its strain can be off by half a step, and its stress can be about 2% low. HSE06 is a single point at r²SCAN's peak, on 216 k-points. Its stress is the slope of its energy along that path, with r²SCAN's change to the finer mesh added, so it only estimates its own peak. The runs had no spin, and at the highest stress a start from parallel moments found no lower state. r²SCAN's path was tested near its highest stress, and further back if it was unstable there. The test took the phonons by finite displacements (Phonopy), at the 16 wavevectors of a supercell of 32 atoms with 64 k-points, and long waves in every direction from the elastic constants under that stress. It misses instabilities at other wavevectors, and any that has healed by that strain. Wavevectors are in the conventional cell's reciprocal vectors. Gaps are those on the k-mesh. There is no spin–orbit coupling, zero-point motion or temperature.", "known_errors": "Values of this sort haven't been checked against measurements. In a sample of cases, a finer k-mesh with less smearing moved most peaks by under 1%, but several metals' by up to 7%. Where a curve pauses, the mesh can also decide whether that pause counts as the first peak, and so change the value severalfold. Single points in a second code, our DFT code, on the same structures gave most peak stresses within 2%, and all over 1 GPa within 6%. Where PBEsol's peak was estimated in the same way as HSE06's, as a test, it missed that functional's own by 1% at the median, but by over 10% in a few cases.", "peak_stress_GPa": {"r2SCAN": 49.4, "PBEsol": 48.1, "RPBE": 42.4, "HSE06": 53.1}, "agreement": "The methods span 10.7 GPa, or 22% of their mean size.", "strain_at_the_peak_percent": {"r2SCAN": 32.5, "PBEsol": 30.0, "RPBE": 30.0}, "how_the_path_ends": {"r2SCAN, PBEsol and RPBE": "The stress passes through a smooth peak."}, "earlier_instability": "In r²SCAN no tested phonon or long wave is clearly unstable at a strain of 27.5%, where the stress is 98% of its highest.", "unstrained_crystal": {"space_group": "F-43m (216)", "conventional_cell_to_which_the_indices_refer": {"r2SCAN": {"a_ang": 4.81}, "PBEsol": {"a_ang": 4.79}, "RPBE": {"a_ang": 4.866}}, "structure_r2SCAN": {"cell_ang": [[2.405, 2.405, 0.0], [0.0, 2.405, 2.405], [2.405, 0.0, 2.405]], "atoms_ang": ["B 0.000 0.000 0.000", "As 1.202 1.202 1.202"]}}, "path_r2SCAN": {"columns": ["strain_percent", "stress_GPa", "enthalpy_meV_per_atom", "volume_change_percent", "strain_along_x_percent", "strain_along_y_percent", "the_B–As_bond_that_stretches_most_ang", "gap_eV"], "rows": ["0.0 | -0.02 | 0.0 | 0.0 | 0.0 | 0.0 | 2.083 | 1.38", "1.0 | 2.57 | 1.1 | 0.7 | -0.2 | -0.2 | 2.087 | 1.3", "2.5 | 6.41 | 6.9 | 1.7 | -0.4 | -0.4 | 2.095 | 1.18", "5.0 | 12.7 | 27.5 | 3.6 | -0.7 | -0.7 | 2.109 | 0.99", "7.5 | 18.7 | 61.1 | 5.5 | -0.9 | -0.9 | 2.123 | 0.82", "10.0 | 24.4 | 107.1 | 7.7 | -1.1 | -1.1 | 2.14 | 0.66", "12.5 | 29.7 | 164.6 | 9.9 | -1.2 | -1.2 | 2.158 | 0.51", "15.0 | 34.5 | 232.8 | 12.2 | -1.2 | -1.2 | 2.176 | 0.38", "17.5 | 38.8 | 310.6 | 14.8 | -1.2 | -1.2 | 2.196 | 0.26", "20.0 | 42.4 | 396.8 | 17.5 | -1.0 | -1.0 | 2.217 | 0.15", "22.5 | 45.2 | 490.3 | 20.5 | -0.8 | -0.8 | 2.239 | 0.0", "25.0 | 47.2 | 589.3 | 23.4 | -0.6 | -0.6 | 2.261 | 0.0", "27.5 | 48.5 | 692.2 | 26.2 | -0.5 | -0.5 | 2.283 | 0.0", "30.0 | 49.3 | 797.4 | 28.9 | -0.4 | -0.4 | 2.304 | 0.0", "32.5 | 49.4 | 903.7 | 31.5 | -0.4 | -0.4 | 2.326 | 0.0", "35.0 | 48.9 | 1009.8 | 34.1 | -0.3 | -0.3 | 2.347 | 0.0", "37.5 | 47.9 | 1114.3 | 36.5 | -0.4 | -0.4 | 2.367 | 0.0"]}, "tests_of_stability_r2SCAN": {"columns": ["strain_percent", "lowest_phonon", "stiffness_of_the_softest_long_wave_GPa"], "rows": ["27.5 | 3.24 THz at q = (0, 1, 0) | 3.4"]}, "path_PBEsol_strain_percent_and_stress_GPa": "0.0 0.01; 1.0 2.44; 2.5 6.11; 5.0 12.2; 7.5 18.0; 10.0 23.6; 12.5 28.8; 15.0 33.6; 17.5 37.9; 20.0 41.5; 22.5 44.3; 25.0 46.2; 27.5 47.4; 30.0 48.1; 32.5 48.0; 35.0 47.4; 37.5 45.9", "path_RPBE_strain_percent_and_stress_GPa": "0.0 0.0; 1.0 2.31; 2.5 5.75; 5.0 11.4; 7.5 16.7; 10.0 21.8; 12.5 26.4; 15.0 30.6; 17.5 34.3; 20.0 37.3; 22.5 39.5; 25.0 41.0; 27.5 41.9; 30.0 42.4; 32.5 42.3; 35.0 41.8; 37.5 40.9", "at_the_highest_stress_r2SCAN": {"space_group": "I-4m2 (119)", "stresses_xx_yy_zz_yz_xz_xy_GPa_tension_positive": [0.02, 0.02, 49.4, 0.0, 0.0, 0.0], "bonds_in_the_cell_with_their_lengths_unstrained_and_here_ang": ["4 B–As: 2.08 to 2.33"], "structure": {"cell_ang": [[2.396, 2.396, 0.0], [0.0, 2.396, 3.186], [2.396, 0.0, 3.186]], "atoms_ang": ["B 0.000 0.000 0.000", "As 1.198 1.198 1.593"]}}, "gaps_there_on_HSE06's_mesh_eV": {"HSE06": 0.0, "r2SCAN": 0.0}, "run_times": ["r²SCAN relaxation of the crystal, in VASP, 2 runs (2 atoms): 60 to 215 s each on 16 vCPUs (AMD EPYC).", "r²SCAN relaxations along the path, in VASP (2 atoms): 1,160 s on 16 vCPUs (AMD EPYC).", "r²SCAN single point at the peak, and a trial of moments, in VASP (2 atoms): 312 s on 16 vCPUs (AMD EPYC).", "HSE06 single point at the peak, in VASP (2 atoms): 149 s on 32 vCPUs (AMD EPYC).", "r²SCAN single point at the peak, in VASP (2 atoms): 14 s on 16 vCPUs (AMD EPYC).", "r²SCAN phonons and stiffness of the unstrained crystal, in VASP (32 atoms): 1,911 s on 32 vCPUs (AMD EPYC).", "r²SCAN phonons and stiffness of the strained crystal, in VASP (32 atoms): 1,594 s on 32 vCPUs (AMD EPYC).", "PBEsol relaxation of the crystal, in VASP (2 atoms): 19 s on 16 vCPUs (AMD EPYC).", "PBEsol relaxations along the path, in VASP (2 atoms): 434 s on 16 vCPUs (AMD EPYC).", "RPBE relaxation of the crystal, in VASP (2 atoms): 30 s on 16 vCPUs (Intel Xeon).", "RPBE relaxations along the path, in VASP (2 atoms): 431 s on 16 vCPUs (Intel Xeon)."]}